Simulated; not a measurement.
{"film": "amorphous In–Ga–Zn oxide (In:Ga:Zn = 2:1:2)", "defect": "an added N₂ molecule", "series": "N₂ molecules in amorphous In–Ga–Zn oxide (In:Ga:Zn = 2:1:2), from site to site", "method": "Plane-wave PAW DFT in our DFT code, at the one k-point (¼, ¼, ¼) and at the film's own fixed lattice. r²SCAN found the structures, with the middle of a smooth cutoff at 330 eV in the searches and then at 540 eV. HSE06, DD-PBE0 and HISS are single points at those structures, at 510 eV. DD-PBE0 has 1/ε∞ = 0.265 of exact exchange, by the film's calculated ε∞, and HISS is a double range-separated hybrid. An even number of electrons was relaxed without spin, and then tested for a lower magnetic state in r²SCAN, but not in the hybrids. \"HSE06, relaxed\" is no single point, but has each structure converged again in HSE06. At each charge DFT relaxed starting structures about the site. Where a first round of those gave a form of the wanted sort, with an even number of electrons, a learned potential proposed more. The lowest form of that sort was taken, which needn't be the lowest in the cell. Where hops were searched, it then settled, step by step, into any lower minimum that it reaches with its charge kept, either over less than 0.2 eV or, if that minimum is no hop away, by a way no higher than its lowest hop. The film wasn't annealed about it. Only whole, neutral N₂ was searched. The first starts lay within about 3.5 Å of the chosen O, and were followed wherever they relaxed to. No dispersion correction was added, which would lower a molecule's energy in the film. Its turning and rattling are treated as harmonic vibrations, which is crude in a wide void. A formation energy counts from the free molecule at rest. The edges are from a 2×2×2 mesh through Γ. Electrons that spread over more than a quarter of the atoms are the band's, and give no value. Atoms' charges and spins, lengths and harmonic wavenumbers are r²SCAN's, the last with all but the defect's own atoms held. A free energy adds the ideal gases, those atoms' modes and an O₂'s spin states, less the chosen O's three modes for each O of the film that those atoms include or replace, and no other change in the film's vibrations or edges. To see whether the glass itself had relaxed, each of r²SCAN's forms was undone and relaxed, which can miss a gain. A form one hop away wasn't, and may include one. It's the end of a hop that was recorded, and others may end lower. In, Ga and Zn count as bonded to O, F or N within 2.65, 2.35 and 2.5 Å, and to Cl within 0.35 more. Two anions are bonded within 2.1 Å, or 2.3 with Cl. A metal's count of O leaves out an added O₂. Its bond to O is broken or made if it passes that length by 0.15 Å on both sides. Coordinates are in Å from the middle of the defect's anions, or from the O that has most of a lone hole, as are a form's distances to the chosen site and to other forms. The film's change leaves out any atom that is added or taken out, with its bonds.", "film's_making": "The film is modelled by 7 cubic, periodic and stoichiometric cells of 161 atoms, with no surface and no hydrogen of their own. A learned potential cooled each from a melt, at 10 K/ps from 1,900 to 700 K, at no pressure. 1 more of this film's cells was dropped for beginning to crystallise. r²SCAN relaxed the cells to zero pressure, though a cube keeps a shear stress of about 1 GPa, and aged them: it put a vacancy (neutral, and +2) or a proton at each O, or a hydride beside each metal atom, relaxed, undid that and relaxed again, and kept any form that was over 0.04 eV lower with no O–O or metal–metal bond. A wider search can still find lower ones. A sputtered or ALD film isn't made so, and its structure may differ.", "known_errors": "At 30 sites of ten such defects in three compositions, r²SCAN's search was repeated with up to twice the starts and other random shakes. Of their 55 forms, 51 kept their energy within 0.05 eV. The other four differed by 0.3 to 0.5 eV (20 to 35% of r²SCAN's mean gap), two each way, so a search can miss a lower form. In cells four times as large, relaxed again in r²SCAN at the lower cutoff and with no new search, 55 formation energies moved by 0.13 eV, and 39 levels by 0.12 (root mean squares; both about 9% of that gap). Those of charged added O, of two holes and of two trapped electrons moved by up to 0.5. At the same structures, 16 r²SCAN levels differed in VASP by 0.04 eV, and 47 formation energies by 0.08 (root mean squares; 3 and 6% of that gap).", "lab_check": "No energy or level of this defect in an amorphous film was compared with a measurement, so those and their trends with composition are unchecked.", "cell": {"atoms": "In28 Ga14 Zn28 O91", "side_Å": 12.82, "film's_density_g/cm³": 6.03}, "site": "cell 6, site 149, an O that was chosen beside its cell's widest void", "cell's_gap_eV": {"r²SCAN": 1.3, "HSE06": 2.38, "DD-PBE0": 3.22, "HISS": 3.32, "HSE06, relaxed": 2.44}, "charges": [{"charge": "0", "starting_structures": "26", "it_is": "an N₂ molecule", "bonds": ["N–N at 1.094 Å"], "its_anions": [{"atom": "N", "its_metals_(and_how_many_O_each_has)": "none", "Bader_charge_e": 0.01}, {"atom": "N", "its_metals_(and_how_many_O_each_has)": "none", "Bader_charge_e": -0.07}], "from_the_chosen_site_Å": 2.79, "film's_change": {"furthest_move": "O by 0.54 Å", "move_over_0.5_Å": "1 O", "bonds_made": "1 In–O"}, "atoms_within_3.5_Å_xyz": "N -0.45 0.02 0.30; N 0.45 -0.02 -0.30; O 1.56 1.79 1.33; O -0.86 0.48 -2.73; Zn 2.78 0.95 -0.19; O -2.49 -1.46 -0.93; O 1.33 -2.73 -0.51; O -1.74 2.66 -0.87; In -1.38 -1.51 -2.60; Zn -0.23 2.78 1.90; O -0.92 -2.74 1.81", "its_own_atoms'_wavenumbers_cm⁻¹": [2394, 212, 191, 174, 106, 83], "formation_energy_eV": {"r²SCAN": 0.11, "HSE06": 0.45, "DD-PBE0": 0.44, "HISS": 0.39, "HSE06, relaxed": 0.45}, "to_add_for_a_free_energy_eV": {"against": "1 bar of N₂", "100 °C": 0.56}}], "note_on_the_runs": "A run of rough relaxations has up to four, with the time of all and the steps of the longest.", "run_times": ["rough r²SCAN relaxations of a search, in our DFT code, 8 runs (161 to 163 atoms): 86 to 1,805 s each on 4 vCPUs (AMD EPYC, Intel Xeon).", "relaxations with a learned potential, and not DFT (163 atoms): 6 s on one shared H100.", "r²SCAN relaxation and single point, in our DFT code, 2 runs (161 to 163 atoms): 204 to 250 s each on 8 vCPUs (AMD EPYC, Intel Xeon).", "single points in HSE06, DD-PBE0, HISS, with the search for lower states, in our DFT code (163 atoms): 42 s on one H100.", "HSE06 relaxation and single point, in our DFT code (163 atoms): 36 s on one H100.", "r²SCAN force constants by finite differences, in our DFT code, 2 runs (161 to 163 atoms): 195 to 485 s each on 8 vCPUs (AMD EPYC).", "the molecule N₂ in each method, with its modes, in our DFT code (2 atoms): 119 s on 8 vCPUs (AMD EPYC).", "rough r²SCAN relaxations of a search, in our DFT code (161 atoms): 39 s on 8 vCPUs (AMD EPYC).", "r²SCAN relaxation and single point, in our DFT code (161 atoms): 12 s on one H200.", "single points in HSE06, DD-PBE0, HISS, with the search for lower states, in our DFT code (161 atoms): 44 s on one H200.", "HSE06 relaxation and single point, in our DFT code (161 atoms): 20 s on one H200.", "single points in r²SCAN, HSE06, DD-PBE0, HISS, with the search for lower states, in our DFT code (161 atoms): 153 s on one H200.", "single points in HSE06, with the search for lower states, in our DFT code (161 atoms): 38 s on one H200."]}